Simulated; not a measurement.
{"formula": "RbSbO(OH)4", "space_group": "P-1", "property": "Bader charges", "method": {"name": "r²SCAN, with Bader's analysis of the density", "program": "our DFT code", "known_error": "In our tests on over 100 crystals, our DFT code's and VASP's mean charges of an element differed by 0.01 e in the median, and by about 0.3 e at most, in perchlorates, where our DFT code's match a calculation with all the electrons."}, "notes": ["A Bader charge is not an oxidation state: in a salt it's usually smaller, and in an alloy it also counts how the atoms share the space.", "Our own script averages the atoms' charges, and gives any maximum of the density on a bond between two like atoms of a non-metal or metalloid to those atoms.", "The values leave out spin–orbit coupling.", "The remaining notes are on the crystal's structure and ground state.", "The gap in r²SCAN is typically 20 to 30% too narrow, by our tests."], "values": {"mean_charges_e": {"Rb": 0.9, "Sb": 3.07, "O": -1.29, "H": 0.62}, "mean_basin_volumes_Å3": {"Rb": 26.1, "Sb": 9.0, "O": 16.7, "H": 1.9}}, "structure": {"cell": {"a": 6.266, "b": 6.4, "c": 7.376, "alpha": 93.31, "beta": 108.87, "gamma": 112.21}, "sites": [["Rb", "2i", 0.1762, 0.0269, 0.2841], ["Sb", "2i", 0.4651, 0.6447, 0.1489], ["O", "2i", 0.2217, 0.5769, 0.2788], ["O", "2i", 0.2431, 0.7418, 0.9459], ["O", "2i", 0.3053, 0.3227, 0.993], ["O", "2i", 0.3211, 0.4416, 0.6258], ["O", "2i", 0.3498, 0.034, 0.7058], ["H", "2i", 0.0759, 0.6171, 0.8761], ["H", "2i", 0.2425, 0.5178, 0.6812], ["H", "2i", 0.278, 0.5309, 0.4045], ["H", "2i", 0.3252, 0.9295, 0.7978]], "relaxed_in": "r²SCAN", "starting_structure": "a guess, made by putting other elements into another crystal's structure, and relaxing or resizing it with learned potentials"}, "ground_state": {"method": "r²SCAN", "program": "our DFT code", "energy_above_hull_meV_per_atom": 0, "magnetic_order": "none"}, "run_times": {"this_property": ["Our DFT code, r²SCAN single point with Bader charges (22 atoms, 180 k-points): 16 s on 16 vCPUs (Intel Xeon)."]}}